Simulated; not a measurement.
{"series": "The (338)[1-10] symmetric tilt boundary in C11b crystals", "what_changes": "the crystal", "about": "These values are gathered from the members' own records, and the series may have further members that aren't given here. A pair of members is compared in the methods that have both. The methods disagree on it if two put it in opposite orders, each by more than any stated margin, and it's otherwise too close to tell if one is within that margin. Signs are counted likewise. A percentage is null where the mean size is within the margin. Agreement between methods doesn't show that they're right.", "quantities": [{"quantity": "the boundary's energy, in J/m²", "methods_and_checks": [{"for": ["MoSi2"], "about": "DFT at 0 K in the DFT code, on the lowest form that a search with potentials found, but for any that was set aside. r²SCAN relaxed it, and PBEsol and RPBE are single points, scaled to their own bulk volumes. The boundary has the crystal's own composition. The parted faces keep the boundary's repeat, or a small multiple of it, with no larger reconstruction, and may keep part of the boundary. A larger repeat or a further search may find a weaker cut. Our energies of conducting compounds' boundaries have no lab check, as we found no usable measurement."}, {"for": ["WSi2"], "about": "DFT at 0 K in the DFT code, on the lowest form that a search with potentials found, but for any that was set aside. r²SCAN relaxed it, and PBEsol and RPBE are single points, scaled to their own bulk volumes. The boundary has the crystal's own composition. The parted faces keep the boundary's repeat, with no larger reconstruction, and may keep part of the boundary. A larger repeat or a further search may find a weaker cut. Our energies of conducting compounds' boundaries have no lab check, as we found no usable measurement."}], "members": [{"member": "MoSi2", "r²SCAN": 2.381, "PBEsol": 2.324, "RPBE": 2.106}, {"member": "WSi2", "note": "Few or none of the search's random starts led straight to this form, so a lower one may well exist.", "r²SCAN": 2.342, "PBEsol": 2.304, "RPBE": 2.07}], "agreement": {"margin": 0.02, "all methods": {"on_each_member's_sign": {"agree": 2, "disagree": 0}, "on_each_pair's_order": {"agree": 0, "disagree": 0, "too_close_to_tell": 1}}, "PBEsol against r²SCAN": {"on_each_member's_sign": {"agree": 2, "disagree": 0}, "on_each_pair's_order": {"agree": 0, "disagree": 0, "too_close_to_tell": 1}, "mean_difference": -0.0475, "mean_absolute_difference_as_percent_of_the_mean_size": 2.0, "mean_absolute_difference_in_changes_between_members_as_percent_of_their_mean_size": 48.7}, "RPBE against r²SCAN": {"on_each_member's_sign": {"agree": 2, "disagree": 0}, "on_each_pair's_order": {"agree": 1, "disagree": 0}, "mean_difference": -0.274, "mean_absolute_difference_as_percent_of_the_mean_size": 11.6, "mean_absolute_difference_in_changes_between_members_as_percent_of_their_mean_size": 7.7}}}, {"quantity": "the work of separation, in J/m²", "methods_and_checks": [{"for": ["MoSi2"], "about": "DFT at 0 K in the DFT code, on the lowest form that a search with potentials found, but for any that was set aside. r²SCAN relaxed it, and PBEsol and RPBE are single points, scaled to their own bulk volumes. The boundary has the crystal's own composition. The parted faces keep the boundary's repeat, or a small multiple of it, with no larger reconstruction, and may keep part of the boundary. A larger repeat or a further search may find a weaker cut. Our energies of conducting compounds' boundaries have no lab check, as we found no usable measurement."}, {"for": ["WSi2"], "about": "DFT at 0 K in the DFT code, on the lowest form that a search with potentials found, but for any that was set aside. r²SCAN relaxed it, and PBEsol and RPBE are single points, scaled to their own bulk volumes. The boundary has the crystal's own composition. The parted faces keep the boundary's repeat, with no larger reconstruction, and may keep part of the boundary. A larger repeat or a further search may find a weaker cut. Our energies of conducting compounds' boundaries have no lab check, as we found no usable measurement."}], "members": [{"member": "MoSi2", "r²SCAN": 2.93, "PBEsol": 3.37, "RPBE": 2.52}, {"member": "WSi2", "note": "Few or none of the search's random starts led straight to this form, so a lower one may well exist.", "r²SCAN": 3.31, "PBEsol": 3.66, "RPBE": 2.81}], "agreement": {"margin": 0.04, "all methods": {"on_each_member's_sign": {"agree": 2, "disagree": 0}, "on_each_pair's_order": {"agree": 1, "disagree": 0}}, "PBEsol against r²SCAN": {"on_each_member's_sign": {"agree": 2, "disagree": 0}, "on_each_pair's_order": {"agree": 1, "disagree": 0}, "mean_difference": 0.395, "mean_absolute_difference_as_percent_of_the_mean_size": 12.7, "mean_absolute_difference_in_changes_between_members_as_percent_of_their_mean_size": 23.7}, "RPBE against r²SCAN": {"on_each_member's_sign": {"agree": 2, "disagree": 0}, "on_each_pair's_order": {"agree": 1, "disagree": 0}, "mean_difference": -0.455, "mean_absolute_difference_as_percent_of_the_mean_size": 14.6, "mean_absolute_difference_in_changes_between_members_as_percent_of_their_mean_size": 23.7}}}, {"quantity": "the excess volume, in Å³/Å²", "methods_and_checks": [{"for": ["MoSi2"], "about": "DFT at 0 K in the DFT code, on the lowest form that a search with potentials found, but for any that was set aside. r²SCAN relaxed it, and PBEsol and RPBE are single points, scaled to their own bulk volumes. The boundary has the crystal's own composition. The parted faces keep the boundary's repeat, or a small multiple of it, with no larger reconstruction, and may keep part of the boundary. A larger repeat or a further search may find a weaker cut. Our energies of conducting compounds' boundaries have no lab check, as we found no usable measurement."}, {"for": ["WSi2"], "about": "DFT at 0 K in the DFT code, on the lowest form that a search with potentials found, but for any that was set aside. r²SCAN relaxed it, and PBEsol and RPBE are single points, scaled to their own bulk volumes. The boundary has the crystal's own composition. The parted faces keep the boundary's repeat, with no larger reconstruction, and may keep part of the boundary. A larger repeat or a further search may find a weaker cut. Our energies of conducting compounds' boundaries have no lab check, as we found no usable measurement."}], "members": [{"member": "MoSi2", "r²SCAN": 0.4}, {"member": "WSi2", "note": "Few or none of the search's random starts led straight to this form, so a lower one may well exist.", "r²SCAN": 0.4}]}]}